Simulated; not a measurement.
{"property": "segregation of a dopant, solute or vacancy to a planar fault", "host": "Nb", "host_structure": "bcc", "fault": "coherent twin boundary on (1 1 2)", "guest": "Ga on a site of Nb", "series": ["Guests on sites of Nb at the coherent twin boundary on (1 1 2) in bcc Nb"], "definition": "A segregation energy is that of the cell with the guest at a site, less that with it at the reference, 8.8 Å from the fault's middle. A negative one means that the fault binds the guest. The crystal is mirrored across the boundary. As the clean fault relaxed, its two sides moved 0.5 Å sideways from the ideal structure's.", "method": "r²SCAN, with plane waves and PAW, in a fixed periodic cell of 156 sites, in which the faults lie 18 Å apart and the guest 9.3 Å from its images. The learned potential PET-MAD, which knows no charge, relaxed 15 starts, with the guest or its neighbours pushed off each site. r²SCAN relaxed every atom, from each ideal site, keeping each start's symmetry, with each grain's centre held sideways. The plane waves faded out smoothly about a cutoff of 360 eV, with Gaussian smearing of 0.2 eV, and energies are taken to zero width. It was relaxed on 4×4×1 k-points, and its energy is on 7×6×2 (generalised). The DFT code's search for lower electronic states ran on each final structure, on the coarser mesh, and included magnetic ones. PBEsol and RPBE repeated the main sites as single points on r²SCAN's structures, at 300 and 300 eV. The structures were scaled by 0.991 for PBEsol and 1.008 for RPBE, which brings the pure host to that functional's own volume. There is no spin–orbit coupling, and no vibration or temperature. Neighbours are listed out to 3.49 Å, or to 1.22 times the nearest one's distance if that is more.", "known_errors": "These segregation energies haven't been checked against measurements. Wider or longer cells, or denser k-meshes, moved the energies of ten substitutional solutes in nonmagnetic elemental metals by 0.005 eV (5%) on average, and at most by 0.02. Larger cells weren't tried in compounds. A search with three times the starts and no symmetry changed one of 13 cases drawn at random, none of them an interstitial, by over 0.01 eV. That was Ni in TiN, by 0.06, which can leave its site in several directions. A metal's expansion is an estimate, corrected by the finer mesh's stress and a guessed stiffness, and can differ by 0.05 Å from its relaxed structure's.", "doubts": ["Some of these results are doubtful; see the notes after them."], "segregation_energy_on_the_site_nearest_the_fault's_middle_eV": {"r2SCAN": -0.103, "PBEsol": -0.099, "RPBE": -0.1}, "agreement": "The methods agree on the sign. They span 0.004, or 4% of their mean size.", "sites": [{"height_ang": -0.68, "segregation_energy_eV": {"r2SCAN": -0.103, "PBEsol": -0.099, "RPBE": -0.1}, "r2SCAN": {"without_the_guest": {"neighbours_ang": "1 Nb at 2.805, 2 Nb at 2.842, 2 Nb at 2.861, 1 Nb at 2.908, 4 Nb at 3.060, 1 Nb at 3.242, 2 Nb at 3.380", "bader_charge_e": 0.01}, "neighbours_ang": "1 Nb at 2.819, 2 Nb at 2.831, 1 Nb at 2.840, 1 Nb at 2.850, 1 Nb at 2.886, 2 Nb at 3.002, 2 Nb at 3.068, 1 Nb at 3.152, 2 Nb at 3.327", "move_off_the_site_ang": 0.08, "bader_charge_e": -0.84, "segregation_on_the_coarser_mesh_eV": -0.08}}, {"height_ang": -2.06, "segregation_energy_eV": {"r2SCAN": 0.002, "PBEsol": 0.02, "RPBE": -0.007}, "r2SCAN": {"without_the_guest": {"neighbours_ang": "1 Nb at 2.805, 1 Nb at 2.829, 4 Nb at 2.844, 2 Nb at 2.861, 1 Nb at 3.287, 2 Nb at 3.299, 2 Nb at 3.380", "bader_charge_e": -0.03}, "neighbours_ang": "1 Nb at 2.797, 2 Nb at 2.818, 1 Nb at 2.832, 1 Nb at 2.842, 1 Nb at 2.854, 2 Nb at 2.895, 1 Nb at 3.086, 2 Nb at 3.242, 2 Nb at 3.381", "move_off_the_site_ang": 0.16, "bader_charge_e": -0.89, "segregation_on_the_coarser_mesh_eV": 0.004}}, {"height_ang": -3.38, "segregation_energy_eV": {"r2SCAN": 0.092}, "r2SCAN": {"without_the_guest": {"neighbours_ang": "2 Nb at 2.846, 1 Nb at 2.851, 2 Nb at 2.861, 2 Nb at 2.866, 1 Nb at 2.908, 1 Nb at 3.242, 2 Nb at 3.289, 2 Nb at 3.299, 1 Nb at 3.320", "bader_charge_e": 0.02}, "neighbours_ang": "3 Nb at 2.854, 3 Nb at 2.881, 1 Nb at 2.883, 1 Nb at 2.898, 1 Nb at 3.185, 2 Nb at 3.219, 2 Nb at 3.284, 1 Nb at 3.300", "move_off_the_site_ang": 0.04, "bader_charge_e": -0.83, "segregation_on_the_coarser_mesh_eV": 0.105}}, {"height_ang": -7.44, "segregation_energy_eV": {"r2SCAN": -0.043}, "r2SCAN": {"without_the_guest": {"neighbours_ang": "5 Nb at 2.859, 3 Nb at 2.866, 1 Nb at 3.295, 4 Nb at 3.304, 1 Nb at 3.319", "bader_charge_e": 0.0}, "neighbours_ang": "2 Nb at 2.864, 4 Nb at 2.873, 2 Nb at 2.877, 1 Nb at 3.258, 2 Nb at 3.263, 3 Nb at 3.278", "move_off_the_site_ang": 0.01, "bader_charge_e": -0.86, "segregation_on_the_coarser_mesh_eV": -0.056}}, {"height_ang": -8.78, "role": "the reference", "stands_at_eV": 0.0, "r2SCAN": {"without_the_guest": {"neighbours_ang": "8 Nb at 2.861, 6 Nb at 3.305", "bader_charge_e": 0.0}, "neighbours_ang": "2 Nb at 2.862, 4 Nb at 2.871, 2 Nb at 2.877, 2 Nb at 3.262, 4 Nb at 3.271", "move_off_the_site_ang": 0.0, "bader_charge_e": -0.86}}], "relaxation_volume_at_the_reference_from_the_cell's_pressure_r2SCAN_ang3": -3.3, "clean_fault_r2SCAN": {"energy_mJ_per_m2": 239, "expansion_along_the_normal_ang": 0.03, "volume_for_each_site_ang3": 18.06}, "perfect_crystal_r2SCAN": {"space_group": "Im-3m (229)", "unstrained_cell_to_which_the_indices_refer": {"a_ang": 3.304, "b_ang": 3.304, "c_ang": 3.304, "alpha": 90.0, "beta": 90.0, "gamma": 90.0}, "bulk_modulus_at_fixed_shape_and_sites_GPa": 174}, "structures_r2SCAN": {"about": "The atoms are those nearest the guest, in Å from it, with z along the fault's normal.", "cell_ang": [[0.0, -9.344, 0.0], [8.583, 4.672, 0.0], [0.0, 0.0, 35.13]], "at_a_height_of_-0.68_ang": ["Ga 0.000 0.000 0.000", "Nb -0.496 0.000 2.775", "Nb 0.890 -2.342 -1.317", "Nb 0.890 2.342 -1.317", "Nb -2.840 0.000 0.068", "Nb -1.049 0.000 -2.650", "Nb 2.884 0.000 0.112", "Nb -1.362 2.276 1.406", "Nb -1.362 -2.276 1.406", "Nb 1.500 -2.277 1.406", "Nb 1.500 2.277 1.406", "Nb 1.816 0.000 -2.577", "Nb -1.968 2.342 -1.307", "Nb -1.968 -2.342 -1.307", "Nb 2.407 0.000 2.872", "Nb -3.396 0.000 2.809", "Nb 3.751 -2.334 -1.283", "Nb 3.751 2.334 -1.283", "Nb -0.053 -2.340 -3.975", "Nb -0.053 2.340 -3.975", "Nb 0.057 4.672 0.064", "Nb -3.879 0.000 -2.638", "Nb 0.416 -2.308 4.116", "Nb 0.416 2.308 4.116", "Nb -4.225 2.332 1.433", "Nb -4.225 -2.332 1.433"], "at_the_reference": ["Ga 0.000 0.000 0.000", "Nb 0.948 0.000 2.700", "Nb -0.948 0.000 -2.700", "Nb 0.956 -2.347 -1.349", "Nb -0.956 2.347 1.349", "Nb 0.956 2.347 -1.349", "Nb -0.956 -2.347 1.349", "Nb 2.877 0.000 0.000", "Nb -2.877 0.000 0.000", "Nb 1.889 0.000 -2.660", "Nb -1.889 0.000 2.660", "Nb 1.891 -2.315 1.328", "Nb -1.891 2.315 -1.328", "Nb 1.891 2.315 1.328", "Nb -1.891 -2.315 -1.328", "Nb 3.811 0.000 2.692", "Nb -3.811 0.000 -2.692", "Nb 0.002 -2.336 4.043", "Nb -0.002 -2.336 -4.043", "Nb 0.002 2.336 4.043", "Nb -0.002 2.336 -4.043", "Nb 0.000 4.672 0.000", "Nb -3.827 2.345 1.334", "Nb 3.827 -2.345 -1.334", "Nb -3.827 -2.345 1.334", "Nb 3.827 2.345 -1.334"]}, "notes_on_the_results": {"doubts": ["The two farthest sites differ by 0.043 eV, or 42% of the largest energy near the fault, so the reference is that uncertain."]}, "run_times": ["r²SCAN relaxation of the perfect crystal, in the DFT code (1 atoms): 10 s on 8 vCPUs (AMD EPYC).", "a search of a boundary's structures on the learned potential PET-MAD (26 atoms): 52 s on 16 vCPUs (AMD EPYC).", "r²SCAN relaxation of a fault, with single points of it and of the perfect crystal, in the DFT code (26 atoms): 2,596 s on 16 vCPUs (Intel Xeon).", "a search of a guest's sites and forms on the learned potential PET-MAD (156 atoms): 44 s on 16 vCPUs (AMD EPYC).", "r²SCAN runs of the wide cell without a guest, in the DFT code, 2 runs (156 atoms): 211 to 1,792 s each on 16 vCPUs (AMD EPYC, AMD EPYC 9755).", "r²SCAN relaxation and single point of a guest at one site, in the DFT code, 5 runs (156 atoms): 1,097 to 3,068 s each on 32 vCPUs (AMD EPYC, AMD EPYC 9755, Intel Xeon).", "PBEsol search for the perfect crystal's volume, in the DFT code (1 atoms): 4 s on 8 vCPUs (AMD EPYC).", "PBEsol single points on r²SCAN's structures, in the DFT code, 3 runs (156 atoms): 1,035 to 3,443 s each on 16 vCPUs (Intel Xeon, Intel Xeon 6975P-C).", "RPBE search for the perfect crystal's volume, in the DFT code (1 atoms): 4 s on 8 vCPUs (AMD EPYC).", "RPBE single points on r²SCAN's structures, in the DFT code, 3 runs (156 atoms): 1,075 to 3,060 s each on 16 vCPUs (AMD EPYC 9755, Intel Xeon 6975P-C, Intel Xeon Platinum 8259CL)."]}